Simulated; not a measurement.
{"property": "local vibrational modes of a defect", "host": "3C-SiC", "formula": "SiC", "defect": "B on a site of C paired with O on a site of C", "symbol": "B_C–O_C", "charge": "+1", "space_group_of_the_host": "F-43m", "series": ["Local modes of B on a site of C paired with another defect, in 3C-SiC", "Local modes of B_C–O_C in 3C-SiC, by charge", "Local modes of B_C–O_C(+1) across hosts"], "method": "Every value is calculated by DFT, and not measured, in the plane-wave PAW program VASP 6.6.1, and is in the meta-GGA r²SCAN unless it's under another method's name. The cell has 90 sites, on the lattice of r²SCAN in our DFT code, with one mean-value k-point, a cutoff of 500 eV and the PAW files B_GW, C_GW_new, O_GW_new and Si. Its charge has a uniform background, and its forces no correction for that. Each run began with a rough one in PBEsol, from neutral atoms, whose mismatch in charge can set off a BRMIX warning there. The form and spin that it starts from were the lowest at this charge in HSE06, in a search of many sites, shapes and spins in our DFT code, on an earlier build, in which this charge is stable for some Fermi levels. That leaves out states whose carrier spreads into the host's bands. Such a search misses a lower form in about 4% of cases. r²SCAN relaxed that start, and moved each light atom (B#1 and O#2) by ±0.02 Å along three axes. The other force constants began as the perfect supercell's in r²SCAN, with guessed springs for new bonds. Those that a local mode needs were then calculated, by further moves along it, until at least 95% of it lay along calculated moves. That analysis is by our own code. To compare methods, the screened hybrid HSE06 and the GGAs PBEsol and RPBE were each set to relax the defect in that cell, and to move it there along the highest of those modes, up to three (only the highest of a degenerate set), allowing for a small change in their shape. All keep that one lattice. Each method's own would change its values. There is no dispersion term, spin–orbit coupling, temperature or zero-point expansion of the lattice.", "lab_check": "For modes of heavier atoms, r²SCAN passed a check against 45 measured lines in semiconductors, with none in an oxide. It found no mode for one. Its harmonic values of the rest were 2.0% off on average and 9% at worst, and its changes between defects in one host were 8% off, with the right sign in 269 of the 270 that were over 3%. HSE06 was about 2% off, and PBEsol and RPBE 3 to 4% too low. Over both H and heavier atoms, 45 isotope shifts were 4.6% off. Most of the measured lines were read in abstracts, reviews and tables, and no mode in a gap of the host's bands was among them.", "known_error": "In 95 defects in oxides, nitrides and other crystals with wide gaps, a cell of about twice this size changed local modes by 0.5% on average and 2.6% at most, but for one that relaxed otherwise. A 2×2×2 k-mesh changed those of about 120 defects by 0.2% on average and 3% at most. Harder PAW files at 950 eV changed 115 defects' modes by 0.5% on average and 7% at most. Moving every atom changed three defects' by at most 0.2%. A mode near a band's edge can count as local in one cell and not in another, and one can be missed if it's weakly localised, above all in a gap, or if it lies mostly on a displaced neighbour. Under 1,000 cm⁻¹ HSE06's values, which come from its forces, are now and then rough. ", "definitions": "A local mode here lies outside the perfect crystal's phonon bands (over 1% above their top, or in a gap and 2.5% clear of them), and has at least 30% of its kinetic energy on the light atoms and their neighbours. The defect's other atoms may have modes of their own, which are given apart, and only where they were calculated and lie over 2% above the bands. The point group is that of the atoms within about 3 Å of the defect, to 0.05 Å. Modes that it makes degenerate are given as one, at their mean, since the cell's shape and its k-points can split them, and can lower the point group too. Wavenumbers are harmonic unless they're called anharmonic, and are for each element's commonest isotope. Whether a mode shows in infrared absorption or Raman scattering isn't calculated. A light atom's force constants and own wavenumbers are with every other atom held, along its three principal axes, and aren't lines of a spectrum. Its quartiles are those of the wavenumbers among which its kinetic energy along that axis is shared once all atoms move. Inside the host's bands these are rough, since they rest mostly on the perfect crystal's force constants, and are no sharp lines. A small v is a vacancy.", "structure_in_r²SCAN": {"shape": "One B lies on a 4-fold site of C, with 4 Si at 1.85 to 1.95 Å. One O lies on a 4-fold site of C, with 4 Si at 1.90 to 2.29 Å. Those two atoms are 3.22 Å apart.", "point_group": "Cs", "atoms_Å": {"B#1": "0.000 0.000 0.000", "O#2": "-2.272 -0.045 2.277", "Si#3": "-0.948 1.277 0.949", "Si#4": "-3.314 1.149 3.316", "Si#5": "1.130 -1.074 1.105", "Si#6": "-1.104 -1.075 -1.130", "Si#7": "-1.037 -1.117 3.312", "Si#8": "-3.309 -1.122 1.041", "Si#9": "1.113 1.144 -1.111"}, "largest_force_left_eV/Å": 0.004}, "electrons_in_r²SCAN": {"net_spin_μB": 0, "least_gap_within_one_spin_at_the_k_point_eV": 2.23, "energies_of_other_net_spins_above_it_unrelaxed_eV": {"2 μB": 2.23}}, "top_of_the_host's_phonon_bands_in_r²SCAN": "965 cm⁻¹, from the force constants of a perfect cell of 216 sites. Those lack the long-range field of the longest longitudinal optical waves, which may lie higher, or in a gap. Without that field a gap among the optical bands can also close, and a mode in it then isn't listed.", "local_modes": [{"r²SCAN_wavenumber_cm⁻¹": 975, "degeneracy": 1, "lies": "1% above the host's phonon bands, but so near them that the longest longitudinal optical waves, which the cell lacks, may reach it", "motion": "It mainly stretches Si#3–B#1.", "shares_of_its_kinetic_energy": {"B#1": 0.62, "Si#3": 0.13}, "moves_for_a_longest_of_1": {"B#1": "0.32 -0.88 -0.35", "Si#3": "-0.12 0.23 0.13", "Si#5": "-0.05 0.07 -0.02", "Si#6": "0.03 0.07 0.06"}, "changes_of_bonds_with_those_moves": {"B#1–Si#3": 1.23, "B#1–Si#5": -0.56, "B#1–Si#6": -0.61, "B#1–Si#9": 0.16}, "direction_of_B#1's_move": "26° from a ⟨111⟩ direction", "isotopes_in_r²SCAN": [{"change": "¹⁰B in place of ¹¹B at B#1", "wavenumber_cm⁻¹": 1007, "shift_cm⁻¹": 32.1}, {"change": "³⁰Si in place of ²⁸Si at Si#3", "no_value": "It then mixes with other modes, or no longer counts as local."}], "by_method_cm⁻¹": {"r²SCAN": 975, "HSE06": 979, "PBEsol": 948, "RPBE": 957}, "methods'_range_as_%_of_their_mean": 3.2}], "light_atoms_in_r²SCAN": [{"atom": "B#1", "neighbours_Å": {"Si#3": 1.852, "Si#5": 1.911, "Si#6": 1.911, "Si#9": 1.945}, "principal_axes": [{"axis": "0.30 -0.90 -0.31", "force_constant_eV/Å²": 31.1, "own_wavenumber_cm⁻¹": 876, "quartiles_cm⁻¹": [870, 980, 980]}, {"axis": "0.72 0.00 0.70", "force_constant_eV/Å²": 27.4, "own_wavenumber_cm⁻¹": 823, "quartiles_cm⁻¹": [820, 900, 930]}, {"axis": "-0.63 -0.43 0.64", "force_constant_eV/Å²": 21.5, "own_wavenumber_cm⁻¹": 729, "quartiles_cm⁻¹": [750, 770, 830]}]}, {"atom": "O#2", "neighbours_Å": {"Si#4": 1.896, "Si#7": 1.936, "Si#8": 1.94, "Si#3": 2.295}, "principal_axes": [{"axis": "-0.55 0.67 0.50", "force_constant_eV/Å²": 11.3, "own_wavenumber_cm⁻¹": 438, "quartiles_cm⁻¹": [390, 410, 470]}, {"axis": "-0.69 -0.02 -0.72", "force_constant_eV/Å²": 9.95, "own_wavenumber_cm⁻¹": 411, "quartiles_cm⁻¹": [340, 380, 440]}, {"axis": "0.47 0.74 -0.48", "force_constant_eV/Å²": 7.61, "own_wavenumber_cm⁻¹": 360, "quartiles_cm⁻¹": [220, 350, 410]}]}], "bonds_by_method_Å": {"mean from B#1 to Si#3, Si#5 and Si#6": {"r²SCAN": 1.891, "HSE06": 1.893, "PBEsol": 1.896, "RPBE": 1.894}, "mean from O#2 to Si#4, Si#7 and Si#8": {"r²SCAN": 1.924, "HSE06": 1.921, "PBEsol": 1.94, "RPBE": 1.945}}, "host_crystal": {"primitive_cell_Å": ["2.1783 -2.1783 0.0000", "-2.1783 0.0000 -2.1783", "2.1783 2.1783 0.0000"], "supercell_matrices": {"90 sites": [[1, 2, 4], [-1, 3, 1], [-4, -3, -2]]}}, "run_times": ["r²SCAN relaxation, force constants and local modes, in VASP, in the small cell (90 atoms): 1,189 s on 16 vCPUs (AMD EPYC).", "HSE06 relaxation and displacements, in VASP, in the small cell (90 atoms): 527 s on 16 vCPUs (AMD EPYC).", "PBEsol relaxation and displacements, in VASP, in the small cell (90 atoms): 292 s on 16 vCPUs (AMD EPYC).", "RPBE relaxation and displacements, in VASP, in the small cell (90 atoms): 389 s on 16 vCPUs (Intel Xeon).", "r²SCAN single point at another spin, in VASP, in the small cell (90 atoms): 101 s on 16 vCPUs (Intel Xeon)."]}